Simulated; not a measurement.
{"formula": "Sr(H2S)(SH)2", "space_group": "Pmc2_1", "property": "band gap", "method": {"name": "HSE06, without phonons or spin–orbit coupling, but for the values that name the coupling", "program": "dft", "known_error": "In our tests on crystals other than halides to which it gave 4 to 6 eV, HSE06 missed 14 measured band gaps by 0.4 eV on average, nearly always too narrow, and 28 edges of absorption by as much, either way."}, "notes": ["Coordinates of k are in the reciprocal axes of the conventional cell."], "structure": {"cell": {"a": 4.279, "b": 7.86, "c": 8.054}, "sites": [["Sr", "2a", 0, 0.126, 0], ["H", "2b", 0.5, 0.2094, 0.346], ["H", "2b", 0.5, 0.4674, 0.8557], ["H", "4c", 0.2274, 0.3735, 0.5926], ["S", "2a", 0, 0.2558, 0.6308], ["S", "2b", 0.5, 0.0525, 0.2794], ["S", "2b", 0.5, 0.3997, 0.0093]], "relaxed_in": "r²SCAN+rVV10", "starting_structure": "a guess, made by putting other elements into another crystal's structure, and relaxing or resizing it with learned potentials"}, "values": {"band_gap_eV": 4.96, "gap_type": "indirect", "valence_top_at": "zone-boundary point k = (0, 0.5, 0)", "conduction_bottom_at": "zone-boundary point k = (0.5, 0, 0)", "least_direct_gap_eV": 5.04, "least_direct_gap_at": "zone-boundary point k = (0.5, 0, 0)", "band_gap_with_spin_orbit_eV": 4.95}, "ground_state": {"method": "r²SCAN+rVV10", "program": "dft", "energy_above_hull_meV_per_atom": 0, "band_gap_eV": 4.18, "magnetic_order": "none"}, "notes_on_the_results": {"notes": ["The gap with spin–orbit coupling is HSE06's, less the 0.01 eV that the coupling takes from the gap in r²SCAN on this structure."]}, "run_times": {"this_property": ["HSE06 single point with band energies (16 atoms, 45 k-points, bands at 8 k-points): 22 s on 16 vCPUs (Intel Xeon).", "r²SCAN single point, 2 runs (16 atoms): 13 s (32 k-points) and 15 s (160 k-points) on 4 vCPUs.", "r²SCAN single point with band energies (16 atoms, 32 k-points, bands at 49 k-points): 5 s on 16 vCPUs (AMD EPYC).", "r²SCAN single point with band energies (16 atoms, 32 k-points, bands at 8 k-points): 10 s on 4 vCPUs (AMD EPYC).", "r²SCAN+SOC single point with band energies (16 atoms, 32 k-points, with a search for the band edges over many further k-points): 23 s on 16 vCPUs (AMD EPYC).", "Together these used 16 vCPU-minutes.", "Of these, the runs added for a study of the band edges with spin–orbit coupling (methods run: r²SCAN, r²SCAN+SOC) used 10 vCPU-minutes.", "A calculation may also rest on runs that weren't added for it."]}}